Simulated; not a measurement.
{"formula": "Pd7GaP2", "space_group": "I4/mmm", "property": "plasma frequency and Fermi velocity", "method": {"name": "r²SCAN", "program": "The DFT code and BoltzTraP2 26.3.1", "known_error": "In our tests on 28 metals, its plasma frequencies missed the measured ones by 13% in the median and were mostly too high, most of all in the magnets Fe and FeSn, at 1.7 and 2.6 times the measured."}, "notes": ["BoltzTraP2 interpolated the bands from 335 irreducible k-points. The sums over the Fermi surface are at 300 K, without spin–orbit coupling. The plasma frequency is Drude's, unscreened. All electrons are taken to have one mean free path λ, which isn't calculated. Correlations that make electrons heavier are left out."], "values": {"plasma_frequency_eV": 4.28, "rms_fermi_velocity_1e5_m_per_s": 5.25, "resistivity_times_mean_free_path_1e-16_ohm_m2": 16.9, "lowest_plasma_frequency_eV": 4.0, "highest_plasma_frequency_eV": 4.42, "resistivity_times_mean_free_path_along_best_axis_1e-16_ohm_m2": 15.4, "resistivity_times_mean_free_path_along_worst_axis_1e-16_ohm_m2": 21.0}, "structure": {"cell": {"a": 3.929, "c": 19.37}, "sites": [["Pd", "2a", 0, 0, 0], ["Pd", "4d", 0, 0.5, 0.25], ["Pd", "8g", 0, 0.5, 0.1023], ["Ga", "2b", 0, 0, 0.5], ["P", "4e", 0, 0, 0.171]], "relaxed_in": "r²SCAN", "starting_structure": "a guess, made by putting other elements into a known structure and scaling its cell"}, "ground_state": {"method": "r²SCAN", "program": "dft", "energy_above_hull_meV_per_atom": 29, "magnetic_order": "none"}, "notes_on_the_results": {"notes": ["The plasma frequency is 4.42 eV in the ab plane and 4.00 along c, with a root mean square of 4.28. On their own k-mesh, these sums have 0.38 states per eV and atom at the Fermi level.", "The resistivity times λ is 15.4 × 10⁻¹⁶ Ω m² in the ab plane and 21.0 along c, with a harmonic mean of 16.9."]}, "run_times": {"this_property": ["r²SCAN single point with band energies (10 atoms, 288 k-points, bands at 65 k-points): 22 s on 4 vCPUs (AMD EPYC).", "r²SCAN single point with band energies, 4 runs (10 atoms, 288 k-points): from 11 s (bands at 157 k-points) to 19 s (bands at 320 k-points) on 16 vCPUs (AMD EPYC), summing to 64 s.", "BoltzTraP2, band interpolation and Boltzmann transport, 3 runs (10 atoms, 8 bands): from 5 s (65 irreducible k-points) to 8 s (335 irreducible k-points) on 4 vCPUs (AMD EPYC), summing to 20 s.", "Together these used 20 vCPU-minutes."]}}